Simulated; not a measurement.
{"material": "C2/m CuAl(001) on Immm CsO(011)", "family": "metals on semiconductors and insulators", "design": {"substrate": "CsO", "film": "CuAl", "fit": 1}, "method": "One abrupt interface between two stoichiometric slabs in vacuum, at 0 K, with the film strained to the substrate. Indices are on the axes of each space group's standard setting. Each crystal was relaxed beforehand in r²SCAN+rVV10 in VASP. The learned potential PET-MAD ranked its faces and endings, and with D3 chose the arrangement, and but for magnetic metals and some other magnets set the film's thinning and inner displacements and each slab's far face, which DFT holds as they are. r²SCAN+rVV10 in our DFT code (PAW, 480 eV, dipole correction) relaxed up to 6 Å on each side of the interface, and the same atoms of each slab alone, for up to three pairs of endings. The values are those of the pair with the highest work of separation less the cost of its two cuts, which is the potential's less what the bare slabs gain in DFT. Band edges are those of the unstrained bulk crystals in HSE06, plus any spin–orbit shift from r²SCAN in VASP, lined up by the atoms' potentials in each slab's middle, and followed to the interface along any field there.", "check_against_measurements": {"summary": "The barriers were compared with published measurements on 249 pairs, whatever face was measured and with a pair's two barriers related by its measured gap, and were 0.45 eV off for electrons and 0.53 for holes (root mean square), with the largest misses on wide gaps. Their differences between two substrates under one metal beat predicting none, though for electrons only narrowly without the gaps of over 5 eV, but those between two metals on one substrate didn't: they were 0.44 eV off against 0.38, though 70% of those measured at 0.2 eV or more had the right sign. The works were compared with those of 62 pairs, mostly from liquid drops on ceramics or glass and then raised by 28% (the median by which the solid metals' calculated surface energies exceed their liquids' measured surface tensions), and were 0.76 J/m² too high on average, most of all on nitrides, SiC and diamond, and their differences were worse than predicting none (1.04 against 0.54 J/m²). The dipole is unchecked. Where two metals' barriers were calculated to differ by 0.65 eV or more, the measured difference was typically a third of that, so a ranking of metals is the calculation's, and may not hold in real contacts. The 25 electron barriers that were calculated at 0.6 eV or less, with 1.5 eV or more for holes, were 0.5 eV too low on average. About a fifth of the library was added after this comparison: most of its magnets, ordered alloys and semimetals, every crystal of over 24 atoms, and those with Pr, Nd or a noble gas. Eleven electron barriers with those metals, seven of them Cr's, were then 0.77 eV off, or 0.43 without Cr on BN, which was 2.2 eV too low. Three more were stopped unfinished.", "properties": {"electron barrier": {"bar": "missed, with an error in a change of substrate of 0.63 eV, against a bar of 0.40 and 1.31 for predicting no change", "least_change_taken_as_resolved": "0.65 eV"}, "hole barrier": {"bar": "missed, with an error in a change of substrate of 0.80 eV, against a bar of 0.40 and 1.71 for predicting no change", "least_change_taken_as_resolved": "0.8 eV"}}, "failed": {"a barrier's change between two metals on one substrate": "an error of 0.44 eV, against a bar of 0.40 and 0.38 for predicting no change", "work of separation": "an error in a change of 1.04 J/m², against a bar of 0.45 and 0.54 for predicting no change"}}, "known_limit": "Against measurements of liquid metals on crystals with a gap, this method's works of separation did worse than predicting no change. They are those of ideal, clean faces, and can be many times the measured ones, above all on diamond, SiC and nitrides. Our DFT code often warns that a k-mesh, which is shifted off Γ, lacks the crystal's symmetry. For 107 bulk crystals with that warning, the HSE06 gaps were within 0.1 eV of VASP's. Its effect on the slabs is untested.", "warnings": ["Nothing tests how far the two crystals would react in time, or whether this interface could be grown. Other faces, endings or oxygen contents can give very different values."], "caution": "Some of these results are doubtful; see the notes after them.", "substrate": {"formula": "CsO", "space_group": "Immm", "lattice_lengths_A": [4.281, 6.384, 7.485], "face": "(011)", "cells_in_the_ending": 1, "outer_planes_before_relaxing": "Cs, O at 0.6 Å, O at 1.8 Å, Cs at 2.4 Å", "on_the_relaxed_bare_face": "each element's outermost atom lies at a depth of 0.0 Å for Cs and 0.7 Å for O", "hse06_gap_eV": 3.23, "r2scan_rvv10_gap_without_spin_orbit_coupling_eV": 2.08, "spin_orbit_coupling_included": true, "bare_ionisation_energy_eV": 2.46, "bare_electron_affinity_eV": -0.77}, "film": {"formula": "CuAl", "space_group": "C2/m", "lattice_lengths_A": [11.932, 4.062, 6.834], "face": "(001)", "cells_in_the_ending": 1, "outer_planes_before_relaxing": "Cu₂, Al₂ at 1.4 Å, Al at 1.7 Å, Cu₂ at 3.0 Å", "on_the_relaxed_bare_face": "each element's outermost atom lies at a depth of 0.0 Å for Cu and 0.9 Å for Al", "note": "The lattice lengths are the unstrained crystal's, and the bare levels the strained film's.", "bare_work_function_eV": 4.49}, "fit": "5 cells of CuAl(001) on 6 of CsO(011), with [1-30] along [100], in 126.3 Å² and 246 atoms; the film is strained by +4.4% and −0.1% in the plane and −1.2% along its normal", "values": {"electron_barrier_eV": 2.48, "hole_barrier_eV": 0.75, "work_of_separation_J_per_m2": 0.45, "shortest_distance_across_A": 3.39, "interface_dipole_eV": 2.78}, "standard_errors": {"electron_barrier_eV": 0.2, "hole_barrier_eV": 0.2, "interface_dipole_eV": 0.2}, "definitions": {"electron_barrier_eV": "The substrate's conduction edge less the Fermi level.", "hole_barrier_eV": "The Fermi level less the substrate's valence edge.", "work_of_separation_J_per_m2": "The energy to part the interface into two relaxed slabs, with the film still strained.", "shortest_distance_across_A": "The shortest distance between an atom of the substrate and one of the film.", "interface_dipole_eV": "How far joining raises the film's levels against the substrate's, from where a common vacuum level puts them.", "standard_errors": "Rough allowances for tied endings, a field in a slab, charge in r²SCAN's bands or a semimetal's gap on the k-mesh. They aren't statistical, and leave out the method's own error."}, "search": ["the learned potential PET-MAD, with D3's dispersion, relaxed 48 placings of 3 pairs of endings, and has a work of separation of 0.56 J/m² for this one", "CsO ends, before relaxing and in one cell of its face, in Cs, O at 0.6 Å, O at 1.8 Å, Cs at 2.4 Å", "CuAl ends, before relaxing and in one cell of its face, in Cu₂, Al₂ at 1.4 Å, Al at 1.7 Å, Cu₂ at 3.0 Å"], "other_endings": ["in the same DFT with CuAl ending in Cu₂, CuAl₂ at 1.3 Å, Cu₂ at 2.7 Å, which ranks 0.08 J/m² behind: electron barrier 2.49 eV, hole barrier 0.74 eV, dipole +3.10 eV and work of separation 0.47 J/m², with a bare work function of 4.82 eV for CuAl and Cu–Cs nearest across (its joined cell's furthest atom, of Cs, moved 0.35 Å; less sure, for charge in r²SCAN's own bands)", "in the same DFT with CuAl ending in CuAl₂, Cu₂ at 1.3 Å, Al₂ at 2.7 Å, which ranks 0.11 J/m² behind: electron barrier 2.47 eV, hole barrier 0.76 eV, dipole +2.38 eV and work of separation 0.35 J/m², with a bare work function of 4.09 eV for CuAl and Cu–Cs nearest across (its joined cell's furthest atom, of Al, moved 0.39 Å; less sure, for charge in r²SCAN's own bands)"], "bonding": "shortest distance across 3.39 Å (Cu–Cs, the film's atom first); contacts within 1.17 times their covalent radii and 0.7 Å of both atoms' shortest: Cu–Cs 12.7 per nm² at 3.39–4.33 Å, Al–Cs 2.4 per nm² at 4.13–4.22 Å", "structure": {"cell_A": [[-8.561, 0.0, 0.0], [2.14, -14.756, 0.0], [0.0, 0.0, 50.4]], "symbols": "Cs O O Cs Cs O O Cs Cs O O Cs Cs O O Cs Cs O O Cs Cs O O Cs Cs O O Cs Cs O O Cs Cs O O Cs Cs O O Cs Cs O O Cs Cs O O Cs Cs O O Cs Cs O O Cs Cs O O Cs Cs O O Cs Cs O O Cs Cs O O Cs Cs O O Cs Cs O O Cs Cs O O Cs Cs O O Cs Cs O O Cs Cs O O Cs Al Cu Al Cu Cu Al Al Al Cu Cu Al Cu Al Cu Cu Al Al Al Cu Cu Al Cu Al Cu Cu Al Al Al Cu Cu Al Cu Al Cu Cu Al Al Al Cu Cu Al Cu Al Cu Cu Al Al Al Cu Cu Al Cu Al Cu Cu Al Al Al Cu Cu Al Cu Al Cu Cu Al Al Al Cu Cu Al Cu Al Cu Cu Al Al Al Cu Cu Al Cu Al Cu Cu Al Al Al Cu Cu Al Cu Al Cu Cu Al Al Al Cu Cu Al Cu Al Cu Cu Al Al Al Cu Cu Al Cu Al Cu Cu Al Al Al Cu Cu Al Cu Al Cu Cu Al Al Al Cu Cu Al Cu Al Cu Cu Al Al Al Cu Cu Al Cu Al Cu Cu Al Al Al Cu Cu", "substrate_atoms": 96, "positions_from_the_learned_potential_A": [[-4.3, -8.26, 7.61], [-4.3, -5.18, 8.34], [-2.16, -9.09, 9.45], [-2.15, -6.08, 10.1], [-2.14, -8.94, 12.56], [-2.14, -5.93, 13.19], [-2.14, -4.95, 14.34], [-4.28, -6.86, 14.98], [-4.28, -9.72, 17.42], [-4.28, -6.7, 18.05], [-4.28, -5.73, 19.2], [-2.14, -7.63, 19.83], [-4.15, -5.58, 22.33], [-2.02, -7.54, 22.9], [-2.04, -6.54, 23.99], [-4.19, -8.38, 24.73], [-6.44, -3.34, 7.61], [-6.44, -0.27, 8.34], [-4.3, -4.17, 9.45], [-4.29, -1.16, 10.1], [-4.28, -4.02, 12.56], [-4.28, -1.01, 13.19], [-4.28, -0.03, 14.34], [-6.42, -1.94, 14.98], [-6.42, -4.8, 17.42], [-6.42, -1.78, 18.05], [-6.42, -0.81, 19.2], [-4.28, -2.71, 19.83], [-6.37, -0.65, 22.33], [-4.2, -2.59, 22.82], [-4.22, -1.61, 23.91], [-6.33, -3.52, 24.73], [-0.02, -8.26, 7.61], [-0.02, -5.18, 8.34], [-6.44, -9.09, 9.45], [-6.43, -6.08, 10.1], [-6.42, -8.94, 12.56], [-6.42, -5.93, 13.19], [-6.42, -4.95, 14.34], [0.0, -6.86, 14.98], [-0.0, -9.72, 17.42], [-0.0, -6.7, 18.05], [-0.0, -5.73, 19.2], [-6.42, -7.63, 19.83], [0.06, -5.57, 22.36], [-6.35, -7.5, 22.85], [-6.31, -6.51, 23.93], [0.1, -8.24, 25.07], [-2.16, -3.34, 7.61], [-2.16, -0.27, 8.34], [-0.02, -4.17, 9.45], [-0.01, -1.16, 10.1], [-0.0, -4.02, 12.56], [0.0, -1.01, 13.19], [-0.0, -0.03, 14.34], [-2.14, -1.94, 14.98], [-2.14, -4.8, 17.42], [-2.14, -1.78, 18.05], [-2.14, -0.81, 19.2], [0.0, -2.71, 19.83], [-2.05, -0.64, 22.33], [0.05, -2.6, 22.89], [0.08, -1.62, 23.98], [-2.1, -3.32, 24.96], [-2.16, -13.18, 7.61], [-2.16, -10.1, 8.34], [-0.02, -14.01, 9.45], [-0.01, -11.0, 10.1], [-0.0, -13.86, 12.56], [0.0, -10.85, 13.19], [-0.0, -9.87, 14.34], [-2.14, -11.77, 14.98], [-2.14, -14.63, 17.42], [-2.14, -11.62, 18.05], [-2.14, -10.64, 19.2], [0.0, -12.55, 19.83], [-2.0, -10.48, 22.36], [0.09, -12.47, 22.95], [0.09, -11.47, 24.04], [-2.1, -13.23, 24.85], [-6.44, -13.18, 7.61], [-6.44, -10.1, 8.34], [-4.3, -14.01, 9.45], [-4.29, -11.0, 10.1], [-4.28, -13.86, 12.56], [-4.28, -10.85, 13.19], [-4.28, -9.87, 14.34], [-6.42, -11.77, 14.98], [-6.42, -14.63, 17.42], [-6.42, -11.62, 18.05], [-6.42, -10.64, 19.2], [-4.28, -12.55, 19.83], [-6.38, -10.5, 22.38], [-4.2, -12.42, 22.84], [-4.19, -11.43, 23.92], [-6.33, -13.32, 24.93], [-7.19, -9.37, 42.79], [-6.63, -6.88, 42.78], [-3.48, -10.31, 42.61], [-5.13, -8.51, 41.67], [-5.59, -11.13, 41.66], [-6.72, -6.79, 40.32], [-6.83, -9.79, 40.09], [-3.98, -9.76, 39.85], [0.45, -8.38, 38.64], [-5.53, -8.11, 38.63], [-4.55, -12.27, 37.38], [-4.04, -9.73, 37.35], [-6.52, -10.15, 37.32], [0.46, -8.39, 36.07], [-5.51, -8.16, 36.03], [-4.07, -9.67, 34.78], [-6.77, -6.76, 34.58], [-6.9, -9.74, 34.38], [-5.47, -11.25, 33.13], [-2.87, -11.02, 33.09], [-4.48, -9.24, 31.81], [-6.95, -9.68, 31.83], [-6.42, -7.16, 31.78], [-5.47, -11.28, 30.56], [-2.91, -10.97, 30.63], [-7.08, -9.58, 29.27], [-3.85, -10.01, 28.7], [-6.81, -6.71, 28.86], [-5.33, -8.35, 28.01], [-5.83, -10.94, 27.8], [-4.19, -6.41, 42.79], [-3.63, -3.92, 42.78], [-0.49, -7.36, 42.61], [-2.13, -5.56, 41.67], [-2.59, -8.18, 41.66], [-3.72, -3.84, 40.32], [-3.83, -6.84, 40.09], [-0.98, -6.81, 39.85], [-5.12, -5.43, 38.64], [-2.53, -5.16, 38.63], [-1.55, -9.32, 37.38], [-1.04, -6.78, 37.35], [-3.52, -7.2, 37.32], [-5.11, -5.44, 36.07], [-2.51, -5.21, 36.03], [-1.07, -6.72, 34.78], [-3.77, -3.8, 34.58], [-3.91, -6.79, 34.38], [-2.47, -8.3, 33.13], [0.12, -8.07, 33.09], [-1.48, -6.3, 31.82], [-3.95, -6.72, 31.82], [-3.42, -4.2, 31.77], [-2.47, -8.32, 30.57], [0.12, -8.06, 30.62], [-4.08, -6.57, 29.27], [-0.92, -6.92, 28.86], [-3.85, -3.81, 28.84], [-2.35, -5.39, 27.91], [-2.8, -8.01, 27.91], [-6.76, -0.51, 42.79], [-4.06, -12.78, 42.78], [-3.05, -1.46, 42.61], [-2.56, -14.42, 41.67], [-5.16, -2.27, 41.66], [-4.15, -12.69, 40.32], [-6.4, -0.94, 40.09], [-3.55, -0.91, 39.85], [-5.55, -14.28, 38.64], [-2.96, -14.02, 38.63], [-4.12, -3.42, 37.38], [-3.61, -0.88, 37.35], [-6.09, -1.3, 37.32], [-5.54, -14.29, 36.07], [-2.94, -14.06, 36.03], [-3.64, -0.82, 34.78], [-4.2, -12.66, 34.58], [-6.48, -0.89, 34.38], [-5.04, -2.4, 33.13], [-2.44, -2.17, 33.09], [-4.05, -0.4, 31.8], [-6.52, -0.83, 31.83], [-3.85, -13.06, 31.77], [-5.04, -2.43, 30.56], [-2.47, -2.14, 30.61], [-6.65, -0.73, 29.29], [-3.38, -1.15, 28.68], [-4.3, -12.67, 28.84], [-2.75, -14.27, 28.03], [-5.38, -2.1, 27.85], [-1.19, -3.46, 42.79], [-0.63, -0.97, 42.78], [-6.05, -4.41, 42.61], [-7.7, -2.61, 41.67], [0.4, -5.23, 41.66], [-0.73, -0.89, 40.32], [-0.83, -3.89, 40.09], [-6.55, -3.86, 39.85], [-2.12, -2.48, 38.64], [-8.09, -2.21, 38.63], [-7.12, -6.37, 37.38], [-6.61, -3.83, 37.35], [-0.53, -4.25, 37.32], [-2.11, -2.49, 36.07], [-8.08, -2.25, 36.03], [-6.64, -3.77, 34.78], [-0.78, -0.85, 34.58], [-0.91, -3.84, 34.38], [0.52, -5.35, 33.13], [-5.44, -5.12, 33.09], [-7.05, -3.35, 31.82], [-0.96, -3.77, 31.81], [-0.43, -1.25, 31.77], [0.51, -5.38, 30.56], [-5.47, -5.09, 30.61], [-1.08, -3.61, 29.24], [-6.55, -3.95, 28.86], [-0.77, -0.75, 28.85], [-7.94, -2.39, 27.86], [0.17, -5.05, 27.82], [-1.62, -12.32, 42.79], [-1.06, -9.83, 42.78], [-6.48, -13.26, 42.61], [0.44, -11.46, 41.67], [-0.02, -14.08, 41.66], [-1.15, -9.74, 40.32], [-1.26, -12.74, 40.09], [1.59, -12.71, 39.85], [-2.55, -11.33, 38.64], [0.04, -11.07, 38.63], [-1.12, -0.47, 37.38], [1.53, -12.68, 37.35], [-0.95, -13.1, 37.32], [-2.54, -11.34, 36.07], [0.06, -11.11, 36.03], [1.5, -12.62, 34.78], [-1.21, -9.71, 34.58], [-1.34, -12.69, 34.38], [0.1, -14.2, 33.13], [-5.87, -13.97, 33.09], [1.09, -12.2, 31.83], [-1.39, -12.63, 31.81], [-0.86, -10.11, 31.78], [0.09, -14.23, 30.56], [-5.89, -13.96, 30.61], [-1.53, -12.43, 29.25], [1.57, -12.72, 28.94], [-1.21, -9.65, 28.88], [0.18, -11.25, 27.8], [-0.24, -13.88, 27.9]], "relaxed_positions_A": [[-4.3, -8.26, 7.61], [-4.3, -5.18, 8.34], [-2.16, -9.09, 9.45], [-2.15, -6.08, 10.1], [-2.14, -8.94, 12.56], [-2.14, -5.93, 13.19], [-2.14, -4.95, 14.34], [-4.28, -6.86, 14.98], [-4.28, -9.72, 17.42], [-4.28, -6.7, 18.05], [-4.28, -5.73, 19.2], [-2.14, -7.63, 19.83], [-4.18, -5.57, 22.29], [-2.05, -7.53, 22.93], [-2.08, -6.51, 23.98], [-4.23, -8.41, 24.72], [-6.44, -3.34, 7.61], [-6.44, -0.27, 8.34], [-4.3, -4.17, 9.45], [-4.29, -1.16, 10.1], [-4.28, -4.02, 12.56], [-4.28, -1.01, 13.19], [-4.28, -0.03, 14.34], [-6.42, -1.94, 14.98], [-6.42, -4.8, 17.42], [-6.42, -1.78, 18.05], [-6.42, -0.81, 19.2], [-4.28, -2.71, 19.83], [-6.38, -0.65, 22.31], [-4.21, -2.58, 22.86], [-4.24, -1.58, 23.92], [-6.33, -3.55, 24.74], [-0.02, -8.26, 7.61], [-0.02, -5.18, 8.34], [-6.44, -9.09, 9.45], [-6.43, -6.08, 10.1], [-6.42, -8.94, 12.56], [-6.42, -5.93, 13.19], [-6.42, -4.95, 14.34], [0.0, -6.86, 14.98], [0.0, -9.72, 17.42], [0.0, -6.7, 18.05], [0.0, -5.73, 19.2], [-6.42, -7.63, 19.83], [0.03, -5.57, 22.31], [-6.38, -7.51, 22.87], [-6.35, -6.48, 23.91], [0.09, -8.3, 24.99], [-2.16, -3.34, 7.61], [-2.16, -0.27, 8.34], [-0.02, -4.17, 9.45], [-0.01, -1.16, 10.1], [0.0, -4.02, 12.56], [0.0, -1.01, 13.19], [0.0, -0.03, 14.34], [-2.14, -1.94, 14.98], [-2.14, -4.8, 17.42], [-2.14, -1.78, 18.05], [-2.14, -0.81, 19.2], [0.0, -2.71, 19.83], [-2.07, -0.64, 22.32], [0.04, -2.6, 22.93], [0.07, -1.6, 23.99], [-2.1, -3.36, 24.91], [-2.16, -13.18, 7.61], [-2.16, -10.1, 8.34], [-0.02, -14.01, 9.45], [-0.01, -11.0, 10.1], [0.0, -13.86, 12.56], [0.0, -10.85, 13.19], [0.0, -9.87, 14.34], [-2.14, -11.77, 14.98], [-2.14, -14.63, 17.42], [-2.14, -11.62, 18.05], [-2.14, -10.64, 19.2], [0.0, -12.55, 19.83], [-2.04, -10.48, 22.33], [0.06, -12.46, 23.0], [0.06, -11.44, 24.05], [-2.13, -13.28, 24.82], [-6.44, -13.18, 7.61], [-6.44, -10.1, 8.34], [-4.3, -14.01, 9.45], [-4.29, -11.0, 10.1], [-4.28, -13.86, 12.56], [-4.28, -10.85, 13.19], [-4.28, -9.87, 14.34], [-6.42, -11.77, 14.98], [-6.42, -14.63, 17.42], [-6.42, -11.62, 18.05], [-6.42, -10.64, 19.2], [-4.28, -12.55, 19.83], [-6.42, -10.5, 22.34], [-4.24, -12.42, 22.87], [-4.23, -11.4, 23.91], [-6.32, -13.36, 24.9], [-7.2, -9.36, 42.81], [-6.64, -6.87, 42.81], [-3.5, -10.3, 42.64], [-5.14, -8.5, 41.7], [-5.6, -11.12, 41.68], [-6.73, -6.78, 40.35], [-6.84, -9.78, 40.11], [-3.99, -9.75, 39.88], [0.43, -8.37, 38.67], [-5.54, -8.11, 38.66], [-4.56, -12.26, 37.41], [-4.05, -9.72, 37.38], [-6.53, -10.14, 37.35], [0.44, -8.38, 36.1], [-5.52, -8.15, 36.06], [-4.08, -9.66, 34.81], [-6.78, -6.75, 34.61], [-6.92, -9.73, 34.41], [-5.48, -11.24, 33.15], [-2.88, -11.01, 33.11], [-4.47, -9.26, 31.8], [-6.95, -9.68, 31.83], [-6.44, -7.13, 31.8], [-5.49, -11.28, 30.56], [-2.9, -10.97, 30.61], [-7.08, -9.55, 29.21], [-3.8, -10.04, 28.63], [-6.8, -6.7, 28.84], [-5.31, -8.36, 27.97], [-5.82, -10.96, 27.8], [-4.2, -6.41, 42.81], [-3.64, -3.91, 42.81], [-0.5, -7.35, 42.64], [-2.14, -5.55, 41.7], [-2.6, -8.17, 41.68], [-3.74, -3.83, 40.35], [-3.84, -6.83, 40.11], [-0.99, -6.8, 39.88], [-5.13, -5.42, 38.67], [-2.54, -5.15, 38.66], [-1.57, -9.31, 37.41], [-1.05, -6.77, 37.38], [-3.53, -7.19, 37.35], [-5.12, -5.43, 36.1], [-2.52, -5.2, 36.06], [-1.08, -6.71, 34.81], [-3.79, -3.8, 34.61], [-3.92, -6.78, 34.41], [-2.49, -8.29, 33.15], [0.11, -8.06, 33.11], [-1.48, -6.31, 31.81], [-3.96, -6.73, 31.83], [-3.45, -4.18, 31.79], [-2.49, -8.32, 30.57], [0.13, -8.07, 30.61], [-4.08, -6.57, 29.24], [-0.91, -6.92, 28.85], [-3.85, -3.82, 28.85], [-2.35, -5.4, 27.86], [-2.79, -8.0, 27.88], [-6.77, -0.5, 42.81], [-4.07, -12.77, 42.81], [-3.07, -1.45, 42.64], [-2.57, -14.41, 41.7], [-5.17, -2.27, 41.68], [-4.16, -12.69, 40.35], [-6.41, -0.93, 40.11], [-3.56, -0.9, 39.88], [-5.56, -14.27, 38.67], [-2.97, -14.01, 38.66], [-4.13, -3.41, 37.41], [-3.62, -0.87, 37.38], [-6.1, -1.29, 37.35], [-5.55, -14.28, 36.1], [-2.95, -14.05, 36.06], [-3.65, -0.81, 34.81], [-4.21, -12.65, 34.61], [-6.49, -0.88, 34.41], [-5.05, -2.39, 33.15], [-2.46, -2.16, 33.11], [-4.05, -0.41, 31.8], [-6.53, -0.83, 31.84], [-3.87, -13.03, 31.79], [-5.06, -2.43, 30.56], [-2.47, -2.13, 30.61], [-6.65, -0.71, 29.24], [-3.34, -1.2, 28.61], [-4.29, -12.68, 28.84], [-2.74, -14.29, 27.99], [-5.38, -2.11, 27.83], [-1.21, -3.45, 42.81], [-0.65, -0.96, 42.81], [-6.06, -4.4, 42.64], [-7.71, -2.6, 41.7], [0.39, -5.22, 41.68], [-0.74, -0.88, 40.35], [-0.85, -3.88, 40.11], [-6.56, -3.85, 39.88], [-2.13, -2.47, 38.67], [-8.11, -2.2, 38.66], [-7.13, -6.36, 37.41], [-6.62, -3.82, 37.38], [-0.54, -4.24, 37.35], [-2.12, -2.48, 36.1], [-8.09, -2.25, 36.06], [-6.65, -3.76, 34.81], [-0.79, -0.84, 34.61], [-0.92, -3.83, 34.41], [0.51, -5.34, 33.15], [-5.45, -5.11, 33.11], [-7.05, -3.36, 31.82], [-0.97, -3.77, 31.82], [-0.45, -1.23, 31.8], [0.5, -5.38, 30.56], [-5.45, -5.1, 30.61], [-1.11, -3.58, 29.18], [-6.54, -3.96, 28.87], [-0.76, -0.75, 28.86], [-7.94, -2.4, 27.83], [0.17, -5.03, 27.83], [-1.63, -12.31, 42.81], [-1.07, -9.82, 42.81], [-6.49, -13.25, 42.64], [0.43, -11.46, 41.7], [-0.04, -14.07, 41.68], [-1.17, -9.73, 40.35], [-1.27, -12.73, 40.11], [1.57, -12.7, 39.88], [-2.56, -11.32, 38.67], [0.03, -11.06, 38.66], [-1.14, -0.46, 37.41], [1.52, -12.67, 37.38], [-0.97, -13.09, 37.35], [-2.55, -11.33, 36.1], [0.05, -11.1, 36.06], [1.48, -12.61, 34.81], [-1.22, -9.7, 34.61], [-1.35, -12.68, 34.41], [0.08, -14.2, 33.15], [-5.88, -13.96, 33.11], [1.09, -12.21, 31.83], [-1.4, -12.63, 31.82], [-0.88, -10.09, 31.8], [0.07, -14.23, 30.57], [-5.87, -13.97, 30.61], [-1.54, -12.42, 29.2], [1.57, -12.74, 28.94], [-1.2, -9.64, 28.86], [0.2, -11.27, 27.77], [-0.24, -13.88, 27.89]], "largest_force_eV_per_A": 0.014}, "notes_on_the_results": {"warnings": ["The Fermi level has reached r²SCAN's own valence band, whose carriers hold it back, so the barriers are less sure. The edges are read just behind the relaxed atoms."]}, "run_times": ["structure search with the learned potential PET-MAD and D3 (246 atoms): 448 s on 16 vCPUs (Intel Xeon).", "r²SCAN+rVV10 potentials and edges of a bulk crystal in our DFT code (4 atoms): 12 s on 16 vCPUs (AMD EPYC).", "HSE06 band edges of a bulk crystal in our DFT code (4 atoms): 8 s on 16 vCPUs (AMD EPYC).", "r²SCAN+rVV10 relaxation of a slab in our DFT code, 7 runs (96 to 246 atoms): 72 to 5,872 s each on 16 vCPUs (AMD EPYC, Intel Xeon).", "r²SCAN+rVV10 single point of a slab in our DFT code, 3 runs (246 atoms): 391 to 555 s each on 60 vCPUs (Intel Xeon).", "r²SCAN+rVV10 single point of a slab in our DFT code, 4 runs (96 to 150 atoms): 66 to 286 s each on 16 vCPUs (AMD EPYC, Intel Xeon)."]}